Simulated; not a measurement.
{"material": "perovskite BaTiO₃ with 2 Nd for Ba and 2 Al for Ti in 8 formula units, with its cations in a quasi-random order, stress-free", "wanted": "its energy against competing phases", "series": ["perovskite ATiO₃ with 2 Nd for A and 2 Al for Ti in 8 formula units, with its cations in a quasi-random order, stress-free: A changes", "perovskite BaTiO₃ with 2 M for Ba and 2 Al for Ti in 8 formula units, with its cations in a quasi-random order, stress-free: M changes", "perovskite BaTiO₃ with n times 1 Nd for Ba and 1 Al for Ti, with its cations in a quasi-random order, stress-free: the share changes"], "method": "Plane-wave PAW DFT in VASP 6.6.1 (a patched build, r10), at 0 K and without spin, in a neutral periodic cell, Ba₆Nd₂Ti₆Al₂O₂₄. It has a cutoff of 600 eV, mostly the GW potentials, a correction for Pulay stress, and 8 k-points, moved a quarter of a step off Γ. The 4f shell of Nd is held in the core. Its cations' order is the one in that cell whose pair correlations are nearest to a random alloy's. The learned potential PET-MAD searched for distortions from 34 shaken starts, and PBEsol relaxed its lowest minimum. As the cell repeats, its added Nd and Al atoms form endless rows of sites under 4 Å apart. Each functional relaxed the atoms and the lattice itself, and went on downhill wherever a vibration at Γ was unstable, alone or with a strain, whose stiffness was taken from the learned potential. So only distortions with this cell's period were tried. Each other phase has its own search and relaxations, in a cell and on a k-mesh of its own. HSE06's energies are for the r²SCAN+rVV10 structures, as PBEsol's on a fine k-mesh plus the hybrid's change from it on a coarse one.", "definitions": "A formula unit is that of the undoped host, BaTiO₃, with its share of any added or missing atoms. Energies have no zero-point or thermal part, and no surfaces. A cell's framework is the bonds of the cations on Ti's sites, up to 1.3 times each one's mean length. The cell counts as its phase while it keeps most of the ideal framework's bonds, gains few others, and keeps roughly its shape, so it may be tilted, distorted, or rebuilt around a dopant. Coordinations are Hoppe's effective ones. Other compounds of these elements, which weren't tried, may lie lower.", "known_errors": ["These energies have no check against measurements for such oxides.", "In four cases, finer k-meshes moved these energies by up to 1.5 meV per formula unit (6% of that difference), and HSE06's by up to 4 meV (1% of that one).", "A doped cell is one arrangement, and not an average over them. So the arrangement, and the cell's shape, can decide the sign of a change, and of a trend with the share.", "The learned potential slightly favours polar forms. Of the first 135 cells that were searched again from another seed, two ended lower, by 1 and 4 meV per formula unit. "], "a_formula_unit_could_split_into": {"perovskite BaTiO₃": 0.75, "perovskite NdAlO₃": 0.25}, "its energy over the compounds into which it could split, in meV per formula unit": {"r²SCAN+rVV10": 184.7, "PBEsol": 162.9, "LDA": 158.1, "HSE06": 195.4, "methods_agree_on_the_sign": "yes"}, "each_phase_in_r²SCAN+rVV10": {"perovskite": {"space_group": "Cm", "a_b_c_A": [3.929, 3.938, 3.938], "volume_per_formula_unit_A3": 60.93, "mean_bond_A_and_coordination": {"Nd": [2.654, 10.8], "Ba": [2.807, 11.9], "Ti": [1.96, 5.8], "Al": [1.965, 6.0]}, "framework's_bonds": {"ideal": 48, "lost": 0, "new": 0}, "largest_shift_from_an_ideal_site_A": 0.23, "HSE06_gap_eV": 3.41}, "perovskite BaTiO₃": {"space_group": "R3m", "a_b_c_A": [4.005, 4.005, 4.007], "volume_per_formula_unit_A3": 64.27, "mean_bond_A_and_coordination": {"Ba": [2.829, 11.9], "Ti": [1.952, 5.1]}, "framework's_bonds": {"ideal": 24, "lost": 0, "new": 0}, "largest_shift_from_an_ideal_site_A": 0.19, "HSE06_gap_eV": 3.87}, "perovskite NdAlO₃": {"space_group": "R-3c", "a_b_c_A": [3.747, 3.747, 3.746], "volume_per_formula_unit_A3": 52.6, "mean_bond_A_and_coordination": {"Nd": [2.577, 10.2], "Al": [1.89, 6.0]}, "framework's_bonds": {"ideal": 24, "lost": 0, "new": 0}, "largest_shift_from_an_ideal_site_A": 0.25, "HSE06_gap_eV": 5.61}}, "run_times": ["a search with the learned potential PET-MAD, 3 runs (20 to 40 atoms): 71 to 138 s each on 16 vCPUs (AMD EPYC, Intel Xeon).", "PBEsol relaxation in VASP, 3 runs (40 atoms): 460 to 1,302 s each on 32 vCPUs (AMD EPYC, Intel Xeon).", "PBEsol forces on displaced atoms in VASP, 4 runs (40 atoms): 1,277 to 2,192 s each on 32 vCPUs (AMD EPYC, Intel Xeon).", "r²SCAN+rVV10 relaxation in VASP, 2 runs (40 atoms): 1,558 to 1,693 s each on 32 vCPUs (AMD EPYC).", "PBEsol permittivity and Born charges by perturbation theory in VASP, 2 runs (40 atoms): 2,505 to 2,824 s each on 32 vCPUs (AMD EPYC, Intel Xeon).", "r²SCAN+rVV10 forces on displaced atoms in VASP, 3 runs (40 atoms): 1,079 to 1,509 s each on 32 vCPUs (AMD EPYC).", "r²SCAN+rVV10 relaxation under constant forces in VASP, 4 runs (40 atoms): 1,168 to 2,180 s each on 32 vCPUs (AMD EPYC).", "r²SCAN+rVV10 levels on a fine mesh in VASP (40 atoms): 578 s on 32 vCPUs (Intel Xeon).", "PBEsol relaxation under constant forces in VASP, 2 runs (40 atoms): 463 to 787 s each on 32 vCPUs (AMD EPYC, Intel Xeon).", "PBEsol levels on a fine mesh in VASP, 2 runs (40 atoms): 543 to 555 s each on 32 vCPUs (AMD EPYC).", "LDA relaxation in VASP (40 atoms): 495 s on 32 vCPUs (AMD EPYC).", "LDA forces on displaced atoms in VASP, 2 runs (40 atoms): 584 to 1,085 s each on 32 vCPUs (AMD EPYC, Intel Xeon).", "LDA permittivity and Born charges by perturbation theory in VASP (40 atoms): 1,805 s on 32 vCPUs (AMD EPYC).", "LDA relaxation under constant forces in VASP, 2 runs (40 atoms): 588 to 1,056 s each on 32 vCPUs (AMD EPYC).", "LDA levels on a fine mesh in VASP (40 atoms): 496 s on 32 vCPUs (AMD EPYC).", "HSE06 single point in VASP, 3 runs (20 to 40 atoms): 289 to 1,861 s each on 32 vCPUs (AMD EPYC).", "dielectric-dependent hybrid single point in VASP (40 atoms): 1,097 s on 32 vCPUs (Intel Xeon).", "PBEsol relaxation in VASP, 6 runs (20 atoms): 75 to 265 s each on 16 vCPUs (AMD EPYC, Intel Xeon).", "PBEsol forces on displaced atoms in VASP, 4 runs (20 atoms): 328 to 845 s each on 16 vCPUs (AMD EPYC).", "r²SCAN+rVV10 relaxation in VASP, 4 runs (20 atoms): 366 to 1,280 s each on 16 vCPUs (AMD EPYC).", "PBEsol permittivity and Born charges by perturbation theory in VASP, 2 runs (20 atoms): 369 to 1,120 s each on 16 vCPUs (AMD EPYC, Intel Xeon).", "r²SCAN+rVV10 forces on displaced atoms in VASP, 8 runs (20 atoms): 351 to 859 s each on 16 vCPUs (AMD EPYC).", "LDA relaxation in VASP, 3 runs (20 atoms): 174 to 432 s each on 16 vCPUs (AMD EPYC, Intel Xeon).", "LDA forces on displaced atoms in VASP, 4 runs (20 atoms): 147 to 547 s each on 16 vCPUs (AMD EPYC, Intel Xeon).", "PBEsol levels on a fine mesh in VASP, 2 runs (20 atoms): 79 to 291 s each on 16 vCPUs (AMD EPYC)."]}